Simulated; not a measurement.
{"formula": "Fr2HgPdCl6", "space_group": "I4/mmm", "property": "Bader charges", "method": {"name": "r²SCAN+rVV10, with Bader's analysis of the density", "program": "our DFT code", "known_error": "In our tests on over 100 crystals, our DFT code's and VASP's mean charges of an element differed by 0.01 e in the median, and by about 0.3 e at most, in perchlorates, where our DFT code's match a calculation with all the electrons."}, "notes": ["Sites are numbered by element in the order of the structure's list, and are given only where an element's atoms differ by 0.05 e or more.", "A Bader charge is not an oxidation state: in a salt it's usually smaller, and in an alloy it also counts how the atoms share the space.", "Our own script averages the atoms' charges, and gives any maximum of the density on a bond between two like atoms of a non-metal or metalloid to those atoms.", "The values leave out spin–orbit coupling.", "The remaining notes are on the crystal's structure and ground state.", "Nearly all the compounds of Fr from which the hull is built are copies of like elements' compounds, so a missing competing phase is likelier than usual.", "In our tests on compounds of Rh, Ir, Pd, Pt or Au with oxygen or a halogen, the gap in r²SCAN+rVV10 was typically 30 to 50% narrower than HSE06's, which may itself be too wide."], "structure": {"cell": {"a": 7.44, "c": 10.671}, "sites": [["Fr", "4d", 0, 0.5, 0.25], ["Hg", "2a", 0, 0, 0], ["Pd", "2b", 0, 0, 0.5], ["Cl", "4e", 0, 0, 0.2203], ["Cl", "8h", 0.2789, 0.2789, 0]], "relaxed_in": "r²SCAN+rVV10", "starting_structure": "a guess, made by putting other elements into another crystal's structure, with its cell estimated from like compounds, by learned potentials and a fit to DFT's volumes"}, "values": {"mean_charges_e": {"Fr": 0.89, "Hg": 0.86, "Pd": 0.72, "Cl": -0.56}, "charges_of_unlike_sites_e": {"Cl1": -0.51, "Cl2": -0.58}, "mean_basin_volumes_Å3": {"Fr": 41.3, "Hg": 21.1, "Pd": 16.4, "Cl": 29.2}}, "ground_state": {"method": "r²SCAN+rVV10", "program": "our DFT code", "energy_above_hull_meV_per_atom": 0, "magnetic_order": "none"}, "run_times": {"this_property": ["Our DFT code, r²SCAN+rVV10 single point with Bader charges (10 atoms, 5×5×5 k-mesh): 39 s on 4 vCPUs (Intel Xeon)."]}}